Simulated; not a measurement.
{"formula": "LiCePo2", "space_group": "R-3m", "property": "effective masses", "method": {"name": "r²SCAN+rVV10 without spin–orbit coupling or phonons, as the bare bands' conductivity masses, averaged over each edge's carriers at 300 K", "program": "The DFT code and BoltzTraP2 26.3.1"}, "notes": ["A carrier's mass is the harmonic mean over directions.", "The distance to the next band is the least at one k-point, among the states within 0.1 eV of the edge.", "The masses are averaged over magnetic domains.", "Spin–orbit coupling on its heavy atoms can change the masses markedly.", "The moments are held in their order, which a real crystal may have lost at 300 K. Another order, even of nearly the same energy, can halve or double a heavy mass.", "Values are capped at 50 mₑ. A heavier mass is only rough, and the interpolation's noise can make it far too light.", "The remaining notes are on the crystal's structure and ground state.", "One compound that might be among its lowest competing phases, Ce₁₀Po₁₉ (structure by analogy, space group P4_2/n, with 58 atoms in its primitive cell), went uncalculated, so the energy above the hull may be too low.", "Nearly all the compounds of Po from which the hull is built are copies of like elements' compounds, so a missing competing phase is likelier than usual.", "r²SCAN leaves the 4f electron of trivalent Ce at the Fermi level, which can make an insulator a metal. A partly filled 4f shell has several states in r²SCAN, and a calculation can end in one that is up to 0.1 eV per atom above the lowest.", "With spin–orbit coupling a gap in r²SCAN+rVV10 is usually too narrow, so it needn't be nearer the real one than the gap without.", "r²SCAN+rVV10 can choose the wrong magnetic order, or give one to a crystal that really has none."], "caution": "Some of these results are doubtful; see the notes after them.", "structure": {"cell": {"a": 4.588, "c": 21.631}, "sites": [["Li", "3a", 0, 0, 0], ["Ce", "3b", 0, 0, 0.5], ["Po", "6c", 0, 0, 0.255]], "relaxed_in": "r²SCAN+rVV10", "starting_structure": "a guess, made by putting other elements into another crystal's structure, with its cell estimated from like compounds, by learned potentials and a fit to DFT's volumes"}, "values": {"electron_mass_mₑ": 13, "electron_masses_by_direction_mₑ": {"in the ab plane": 11, "along c": 21}, "electron_density_of_states_mass_mₑ": 20, "effective_density_of_conduction_states_at_300_K_per_cm3": 2.2e+21, "distance_to_the_next_conduction_band_of_its_spin_eV": 0.0, "hole_mass_mₑ": "over 50", "hole_masses_by_direction_mₑ": {"in the ab plane": "over 50", "along c": "over 50"}, "hole_density_of_states_mass_mₑ": 28, "effective_density_of_valence_states_at_300_K_per_cm3": 3.7e+21, "distance_to_the_next_valence_band_of_its_spin_eV": 0.3}, "ground_state": {"method": "r²SCAN+rVV10", "program": "dft", "energy_above_hull_meV_per_atom": 1, "magnetic_order": "antiferromagnetic"}, "notes_on_the_results": {"notes": ["Holes: 110 mₑ in the ab plane and 1400 along c, with a harmonic mean of 160. Their density-of-states mass, with all bands and valleys, is 28.0 mₑ. At the edge's own wavevector, the next band of its spin lies 1.46 eV lower. Among the states within 0.1 eV of the edge, that vertical distance falls to about 0.30 eV.", "The conduction band may be cerium's 4f, which r²SCAN misplaces.", "The magnetic cell is twice as large as the crystal's primitive cell. That folds the bands, so the next band can be the same one, brought from another wavevector.", "The remaining notes are on the crystal's structure and ground state.", "Beside the open 4f shell of trivalent Ce, the gap in r²SCAN+rVV10 usually opens at the 4f levels, and one of this size was typically a third of HSE06's in our tests."], "on_the_method": {"known_error": "We have no test on magnets or on bands as narrow as its electrons' and holes', whose masses depend strongly on the functional, and whose real carriers often hop as small polarons."}}, "run_times": {"this_property": ["r²SCAN+rVV10 single point with band energies, 6 runs (8 atoms, 160 k-points, spin-polarised): from 85 s (bands at 82 k-points) to 2.2 min (bands at 320 k-points) on 16 vCPUs (Intel Xeon), summing to 10 min.", "BoltzTraP2, band interpolation and Boltzmann transport (8 atoms, 14 bands, 667 irreducible k-points): 30 s on 4 vCPUs (Intel Xeon).", "Together these used 2.8 vCPU-hours."]}}